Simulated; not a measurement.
{"formula": "La2Sc2Si2C", "space_group": "I4/mmm", "property": "plasma frequency and Fermi velocity", "method": {"name": "r²SCAN", "program": "The DFT code and BoltzTraP2 26.3.1", "known_error": "In our tests on 28 metals, its plasma frequencies missed the measured ones by 13% in the median and were mostly too high, most of all in the magnets Fe and FeSn, at 1.7 and 2.6 times the measured."}, "notes": ["BoltzTraP2 interpolated the bands from 2208 irreducible k-points. The sums over the Fermi surface are at 300 K, without spin–orbit coupling. The plasma frequency is Drude's, unscreened. All electrons are taken to have one mean free path λ, which isn't calculated. Correlations that make electrons heavier are left out."], "caution": "Some of these results are doubtful; see the notes after them.", "values": {"plasma_frequency_eV": 1.22, "rms_fermi_velocity_1e5_m_per_s": 4.2, "resistivity_times_mean_free_path_1e-16_ohm_m2": 148, "lowest_plasma_frequency_eV": 1.0, "highest_plasma_frequency_eV": 1.32, "resistivity_times_mean_free_path_along_best_axis_1e-16_ohm_m2": 134, "resistivity_times_mean_free_path_along_worst_axis_1e-16_ohm_m2": 189}, "structure": {"cell": {"a": 4.478, "c": 15.977}, "sites": [["La", "4e", 0, 0, 0.1642], ["Sc", "4c", 0, 0.5, 0], ["Si", "4e", 0, 0, 0.3766], ["C", "2a", 0, 0, 0]], "relaxed_in": "r²SCAN", "starting_structure": "a guess, made by putting other elements into another crystal's structure, and relaxing or resizing it with learned potentials"}, "ground_state": {"method": "r²SCAN", "program": "dft", "energy_above_hull_meV_per_atom": 0, "magnetic_order": "none"}, "notes_on_the_results": {"notes": ["The plasma frequency is 1.32 eV in the ab plane and 1.00 along c, with a root mean square of 1.22. On their own k-mesh, these sums have 0.074 states per eV and atom at the Fermi level.", "The resistivity times λ is 134 × 10⁻¹⁶ Ω m² in the ab plane and 189 along c, with a harmonic mean of 148.", "In this method it has few carriers, whose number rests on a slight overlap of the bands, so these figures are only rough."]}, "run_times": {"this_property": ["r²SCAN single point with band energies, 2 runs (7 atoms, 400 k-points): 13 s (bands at 60 k-points) and 18 s (bands at 161 k-points) on 4 vCPUs (AMD EPYC).", "r²SCAN single point with band energies, 7 runs (7 atoms, 400 k-points): from 10 s (bands at 335 k-points) to 28 s (bands at 2,208 k-points) on 16 vCPUs (AMD EPYC), summing to 92 s.", "BoltzTraP2, band interpolation and Boltzmann transport, 5 runs (7 atoms, 5 bands): from 3 s (60 irreducible k-points) to 42 s (2,208 irreducible k-points) on 4 vCPUs (AMD EPYC), summing to 61 s.", "Together these used 31 vCPU-minutes."]}}